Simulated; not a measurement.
{"title": "Electromigration barriers: the Pd interstitial in PdAl", "crystal": {"formula": "PdAl", "structure": "B20", "space group": "P2_13 (198)", "r²SCAN conventional cell's edges in Å, and its angles": [4.866, 4.866, 4.866, 90.0, 90.0, 90.0]}, "method": "Plane-wave PAW DFT in our DFT code, in a periodic cell of 128 sites, at the perfect crystal's lattice at 0 K, with no spin–orbit coupling or zero-point energy. The learned potential PET-MAD proposed the starting structures, and gives none of the values. Structures and vibrations are r²SCAN's, without spin, with 0.25 eV of Gaussian smearing and k-points about 0.23 Å⁻¹ apart. Energies are single points on an interpolated mesh that is three times as fine, extrapolated from 0.15 eV of smearing to none, each with a search for lower electronic and magnetic states at 0.32 Å⁻¹. PBEsol and RPBE take those structures, scaled to their own volumes of the crystal. The smooth cutoff's middle is 390 eV in r²SCAN and 360 eV in the others. Each energy is corrected to zero pressure, by r²SCAN's stress and bulk modulus.", "lab_check": "This method missed its lab check. The main method differed from the measured values of 12 energies of vacancies' formation and migration by 12% on average; 5 elements' activation energies of self-diffusion by 3% on average; 5 elements' diffusion coefficients at high temperatures by a factor of 6.9 on average (all too low); 7 tracers' activation energies in compounds by 27% on average (5 too high); and 4 tracers' diffusion coefficients in compounds by a factor of 110 on average (all too low). Those are in Al, Co, Cu, Mo, MoSi2, Ni2Si, Ni3Al, NiAl, TiAl and W, and we found no firm value for Ru, Rh or Ir. Only the compounds' tracers were outside our limits. Compounds were taken as exactly stoichiometric, though a slight excess of one element can move their energies by more than these misses.", "our_tests": "In r²SCAN, in five or six crystals of high symmetry, cells of over twice the size moved 24 single defects' formation energies by 2% on average (0.13 eV at most), and 10 vacancies' barriers by 2% (0.08 eV). One of those cells' 9 searches for an interstitial missed its lowest form, by 0.2 eV. Denser k-points moved such energies by under 1% on average, and prefactors by up to threefold. A second search, on another potential, repeated 20 of 20 defects' barriers, and VASP's single points differed on 13 by under 1% on average (0.04 eV at most). A search can still miss a lower form or route. ", "about": "As this defect travels it carries 1 Pd atom with it. A migration barrier is the highest saddle of the lowest route found on which the defect advances without end, over the lowest form that has the same atoms, which needn't lie on that route. How much it carries depends on its number too, so the activation energy adds its formation energy, with atoms taken from or given to the bulk. That is an effective energy at 300 °C, with the chemical potentials that the bulk's single defects set at the exact composition. Rates are from classical harmonic transition-state theory, with the forms in equilibrium with each other, and are poor for barriers under about 0.15 eV. All methods use r²SCAN's vibrations of all the free atoms, in which any mode under 1.0 THz counts as that, but for a saddle's unstable one. Diffusion is that of a walk on the listed hops. A hop with no prefactor of its own takes that of r²SCAN's limiting one, and a form with no vibrations of its own takes the entropy of r²SCAN's lowest. The walk's count of parallel paths can be threefold off. The temperatures stand for a working chip, an accelerated test and the hottest step in making its wiring, at zero pressure. The current's force isn't calculated here. Lengths are in Å, volumes in Å³, charges in e and moments in μB. Bader charges are rough, and are left out where the program found their basins unstable.", "search": {"about": "The potential tried the extra atom's hops, alone and in exchange with a neighbour. The defect could have at most two further misplaced atoms or empty sites, within about 5 Å. It sought no saddle over 7 eV. r²SCAN screened the likely hops by single points, and refined the lowest routes by climbing-image elastic bands.", "on the potential": {"forms": 4, "elastic bands": 155}, "in r²SCAN": {"single points": 5, "relaxations": 2, "elastic bands": 1}}, "effective formation energy of its lowest form, eV": {"r²SCAN": 3.42, "PBEsol": 3.49, "RPBE": 3.1, "spread": "0.39 eV, or 12% of their mean size"}, "supercell": [[9.731, 9.731, 0.0], [9.731, 0.0, 9.731], [9.731, -9.731, 0.0]], "perfect crystal, in r²SCAN": {"Al": {"mean Bader charge": 1.9, "mean Bader volume": 6.3}, "Pd": {"mean Bader charge": -1.9, "mean Bader volume": 22.5}}, "forms, with energies over each method's lowest": [{"form": 1, "energy, eV": {"r²SCAN": 0.0, "PBEsol": 0.0, "RPBE": 0.0}, "in r²SCAN": {"parts": [{"part": "Pd interstitial", "neighbours": {"Al": "3 at 2.24", "Pd": "1 at 2.56, 3 at 2.61"}, "Bader charge": -1.66, "Bader volume": 19.0}], "structure": {"elements, in order": "Al64Pd65", "positions": [[13.8212, -5.6408, 4.0902], [3.5804, 0.4524, 1.6697], [11.4007, -6.1502, 0.4521], [19.9141, 1.6699, 3.581], [8.9593, -0.7376, 4.115], [8.0442, -4.1127, 1.6789], [6.5676, -1.7094, 0.748], [15.3717, 6.5077, 3.1995], [8.9743, 4.1131, 4.1031], [8.0902, 0.7721, 1.693], [6.6254, 3.2227, 0.7382], [5.6442, 1.705, 3.2078], [18.6755, -5.6044, 8.9632], [8.0551, 0.7542, 6.5424], [16.2687, -6.5453, 5.6232], [25.0862, 1.6749, 8.061], [18.6941, -0.7863, 4.1266], [8.0609, 5.6242, 1.6749], [16.2733, -1.6758, 0.7542], [15.3542, -3.1932, 3.1856], [13.8341, -0.7566, 4.113], [12.9388, -4.0866, 1.705], [11.4239, -1.6407, 0.7721], [10.4692, -3.1054, 3.2227], [13.8576, -0.7678, 8.9445], [12.9166, -4.1078, 6.5377], [11.4058, -1.67, 5.6241], [20.2161, 6.5424, 8.0552], [13.8315, 4.1006, 4.1005], [12.9217, 0.7558, 1.6828], [11.4138, 3.1908, 0.7557], [10.4866, 1.6829, 3.1908], [13.871, 4.1212, 8.9257], [12.9078, 0.7657, 6.5664], [11.3844, 3.182, 5.5671], [10.4899, 1.6767, 8.0466], [13.8522, 8.9258, 4.14], [12.9129, 5.5672, 1.6534], [11.4077, 8.0465, 0.759], [10.4966, 6.5665, 3.1768], [23.5769, -0.7716, 8.9934], [12.9304, 5.6408, 6.5076], [21.1408, -1.6867, 5.6182], [20.2098, -3.1633, 8.0215], [18.7076, -0.7543, 8.9767], [17.7786, -4.1171, 6.5322], [16.2631, -1.6832, 5.6138], [15.3448, -3.1988, 8.0477], [18.6567, 4.1402, 4.1213], [17.7776, 0.759, 1.6767], [16.2976, 3.1768, 0.7657], [15.2981, 1.6535, 3.182], [18.7243, 4.1149, 8.9593], [17.7524, 0.748, 6.5676], [16.2385, 3.1995, 5.6408], [15.3491, 1.6789, 8.0442], [18.6506, 8.9196, 8.9197], [17.7803, 5.6184, 6.5402], [16.2712, 8.0494, 5.6184], [15.3493, 6.5402, 8.0493], [23.575, 4.1032, 8.9743], [22.6846, 0.7383, 6.6255], [21.167, 3.208, 5.6444], [20.234, 1.6931, 8.0903], [10.2942, -9.1681, 0.5631], [11.3828, -5.4047, 3.2485], [12.9792, -8.0792, 4.3262], [14.057, -6.4827, 1.6518], [5.5993, -4.1765, 0.706], [6.5646, -0.7159, 3.1365], [8.0068, -3.1427, 4.1457], [8.9917, -1.6826, 1.7234], [5.7307, 0.7154, 0.6592], [16.3294, -5.5711, 3.1634], [8.0248, 1.719, 4.15], [9.0313, 3.1631, 1.7102], [15.3413, -9.0324, 5.6069], [16.3014, -5.5852, 8.0096], [17.7295, -8.0048, 8.994], [18.7363, -6.5764, 6.5704], [15.3378, -4.1206, 0.6985], [16.3013, -0.7255, 3.1545], [17.7406, -3.1605, 4.1457], [18.725, -1.7326, 1.7263], [10.3902, -4.0001, 0.7154], [11.4412, -0.6996, 3.1631], [12.8944, -3.1324, 4.16], [13.8809, -1.7061, 1.719], [10.4294, -4.124, 5.6104], [11.4572, -0.737, 7.9984], [12.8855, -3.1606, 9.0054], [13.8767, -1.7213, 6.5704], [10.456, 0.7251, 0.725], [11.4369, 4.151, 3.1441], [12.875, 1.706, 4.1509], [13.882, 3.1441, 1.7059], [10.4465, 0.7224, 5.5875], [21.1588, -5.5357, 7.8755], [12.8859, 1.7064, 9.0488], [13.8634, 3.151, 6.5692], [10.4533, 5.5875, 0.7156], [21.1682, -0.6821, 3.155], [12.882, 6.5693, 4.1325], [4.1953, -1.8553, 1.697], [20.1679, -4.1317, 5.5544], [21.1853, -0.7392, 8.0483], [22.5984, -3.1663, 9.0149], [23.6076, -1.724, 6.5882], [15.3097, -4.1523, 5.5786], [16.3122, -0.7405, 8.0114], [17.7424, -3.1497, 8.9904], [18.7213, -1.7195, 6.5813], [15.3185, 0.7156, 0.7224], [16.3002, 4.1326, 3.151], [17.6064, 1.697, 4.1953], [9.049, -6.576, 1.7064], [15.2854, 0.7061, 5.5992], [16.3191, 4.1457, 8.0068], [17.7792, 1.7234, 8.9917], [18.7459, 3.1365, 6.5646], [15.3131, 5.5822, 5.5822], [26.0214, -0.7279, 8.0052], [17.7361, 6.5594, 9.0031], [9.003, -1.7258, 6.5595], [20.1773, 0.6592, 5.7309], [21.181, 4.15, 8.0249], [22.6251, 1.7103, 9.0314], [13.891, -6.5676, 6.5985], [2.0403, 2.0407, 2.0406]]}}}], "hops, with energies likewise": [{"hop": 1, "from form": 1, "to form": 1, "moves": ["Pd goes 3.04 Å", "Al goes 0.85 Å along about ⟨2-11⟩"], "saddle, eV": {"r²SCAN": 0.69, "PBEsol": 0.7, "RPBE": 0.62}, "r²SCAN Vineyard prefactor from form 1, THz": 2.8}], "directions": {"in any direction": {"the hops in one period of r²SCAN's route, each in some orientation and sense": [1, 1], "limiting hop": {"r²SCAN": 1, "PBEsol": 1, "RPBE": 1}, "migration barrier, eV": {"r²SCAN": 0.69, "PBEsol": 0.7, "RPBE": 0.62, "spread": "0.08 eV, or 11% of their mean size"}, "activation energy, with its formation, eV": {"r²SCAN": 4.11, "PBEsol": 4.18, "RPBE": 3.72, "spread": "0.46 eV, or 12% of their mean size"}, "r²SCAN migration volume": 0.5, "rates": {"r²SCAN unstable mode, i THz": 1.6, "r²SCAN Vineyard prefactor from form 1, in the fixed cell, THz": 2.8, "prefactor with thermal expansion, as used, THz": 3.4, "log10 of the passages over one such saddle each way, per second, over the number of defects in the lowest form": {"100 °C": {"r²SCAN": 3.3, "PBEsol": 3.1, "RPBE": 4.2, "spread": 1.1}, "300 °C": {"r²SCAN": 6.5, "PBEsol": 6.4, "RPBE": 7.1, "spread": 0.7}, "400 °C": {"r²SCAN": 7.4, "PBEsol": 7.3, "RPBE": 7.9, "spread": 0.6}}}, "log10 of the defect's own diffusion coefficient at 300 °C, in cm²/s": {"r²SCAN": -8.6, "PBEsol": -8.6, "RPBE": -8.0}, "limiting saddle, in r²SCAN": {"moving atoms": [{"element": "Pd", "off the straight line": 0.19, "neighbours": {"Al": "1 at 2.21, 1 at 2.42, 1 at 2.52, 1 at 2.92", "Pd": "1 at 2.47, 1 at 2.59, 1 at 2.71, 1 at 2.75, 1 at 2.89"}}, {"element": "Al", "off the straight line": 1.05, "neighbours": {"Pd": "1 at 2.21, 2 at 2.36, 1 at 2.52, 1 at 2.55", "Al": "2 at 2.43"}}], "structure": {"elements, in order": "Al64Pd65", "positions": [[13.8548, -5.5976, 4.1493], [2.7727, 0.0187, 0.5392], [11.4926, -6.5959, 0.8018], [20.3468, 1.6638, 3.2172], [8.9655, -0.7522, 4.119], [8.0794, -4.1216, 1.684], [6.5669, -1.684, 0.7633], [15.3516, 6.5642, 3.1967], [8.9857, 4.1048, 4.1356], [8.0461, 0.7488, 1.668], [6.5534, 3.2056, 0.7412], [5.7241, 1.7653, 3.1901], [18.7362, -5.6382, 9.0029], [8.0495, 0.767, 6.5524], [16.2719, -6.5433, 5.6543], [25.0876, 1.6913, 8.0851], [18.7104, -0.7519, 4.1232], [8.0204, 5.6003, 1.6876], [16.2421, -1.6498, 0.7476], [15.3475, -3.1797, 3.193], [13.8335, -0.739, 4.0933], [12.9072, -4.046, 1.6801], [11.4036, -1.6796, 0.7717], [10.4791, -3.1907, 3.1933], [14.1381, -0.8791, 8.713], [12.9142, -4.1056, 6.5657], [11.4043, -1.6689, 5.6247], [20.1989, 6.5253, 8.0508], [13.847, 4.1272, 4.107], [12.9143, 0.7627, 1.7043], [11.4065, 3.1452, 0.8063], [10.4852, 1.6691, 3.2134], [13.8655, 4.1954, 8.9384], [12.9265, 0.7471, 6.4998], [11.419, 3.1899, 5.6457], [10.4837, 1.6865, 8.0714], [13.7954, 8.9899, 4.1093], [12.9122, 5.6032, 1.692], [11.118, 7.757, 0.789], [10.4488, 6.5104, 3.2311], [23.5708, -0.7475, 8.9946], [12.922, 5.6354, 6.5392], [21.1416, -1.659, 5.6074], [20.2295, -3.1973, 8.0689], [18.7471, -0.7714, 8.9884], [17.8004, -4.1181, 6.5592], [16.3074, -1.6824, 5.6007], [15.3893, -3.237, 8.0324], [18.7181, 4.1183, 4.1162], [17.7048, 0.7881, 1.7219], [16.2881, 3.2063, 0.7848], [15.3544, 1.6964, 3.2116], [18.678, 4.0902, 8.9803], [17.8195, 0.7662, 6.5224], [16.2892, 3.2086, 5.6037], [15.4324, 1.7002, 7.995], [18.6502, 8.9727, 8.9665], [17.7748, 5.6484, 6.5408], [16.2638, 8.0829, 5.6084], [15.3593, 6.5733, 8.0346], [23.5666, 4.1363, 9.0383], [22.6916, 0.7551, 6.692], [21.0539, 3.2865, 5.7351], [20.2227, 1.6798, 8.0819], [10.2612, -9.0134, 0.7336], [11.4703, -5.5775, 3.1758], [12.8269, -7.8267, 4.5841], [13.9545, -6.3213, 1.6737], [5.5953, -4.1294, 0.7332], [6.5616, -0.6919, 3.1523], [8.0109, -3.1402, 4.1506], [9.0097, -1.7142, 1.7249], [5.6447, 0.7011, 0.5951], [16.3285, -5.5618, 3.1859], [8.0413, 1.7131, 4.1699], [8.9954, 3.1317, 1.7434], [15.3074, -8.9864, 5.5971], [16.3412, -5.5831, 8.0559], [17.7291, -8.0036, 9.0237], [18.7491, -6.5795, 6.5933], [15.346, -4.083, 0.6964], [16.2904, -0.7118, 3.1769], [17.742, -3.1702, 4.1639], [18.6173, -1.7382, 1.7576], [10.4731, -4.1659, 0.7347], [11.4346, -0.7204, 3.165], [12.874, -3.1525, 4.1481], [13.8726, -1.6924, 1.723], [10.4336, -4.1072, 5.5986], [11.4709, -0.7167, 8.0598], [12.8807, -3.1274, 9.0228], [13.8977, -1.7576, 6.4804], [10.4482, 0.7118, 0.7456], [11.4405, 4.1347, 3.1787], [12.8826, 1.7259, 4.1499], [13.8841, 3.1613, 1.7365], [10.457, 0.7156, 5.609], [21.1858, -5.5783, 8.0274], [12.9655, 1.8384, 8.8512], [13.9145, 3.1857, 6.5401], [10.3918, 5.4677, 0.752], [21.0952, -0.7928, 3.0971], [12.8775, 6.5802, 4.1445], [4.1359, -1.7697, 1.6713], [20.189, -4.1495, 5.609], [21.1729, -0.7297, 8.0361], [22.6167, -3.1235, 9.0065], [23.6044, -1.6942, 6.5726], [15.3382, -4.1462, 5.5897], [16.4352, -0.7481, 7.9625], [17.774, -3.1674, 9.0256], [18.7672, -1.7323, 6.5819], [15.3015, 0.7391, 0.7395], [16.3215, 4.164, 3.1569], [17.7718, 1.7288, 4.1493], [9.0525, -6.5909, 1.7482], [15.3316, 0.7158, 5.5819], [16.315, 4.1724, 8.0093], [17.771, 1.711, 9.009], [18.7145, 3.1669, 6.6034], [15.3203, 5.6052, 5.5816], [26.0227, -0.7045, 8.0112], [17.7463, 6.5808, 9.0199], [9.0112, -1.6978, 6.59], [20.1788, 0.7102, 5.6133], [21.1686, 4.1654, 8.0835], [22.6173, 1.7268, 9.0637], [13.923, -6.5032, 6.706], [3.5918, 0.9883, 2.3432]]}}}}, "for reference, copper's vacancy, calculated alike": {"migration barrier, eV": {"r²SCAN": 0.81, "PBEsol": 0.82, "RPBE": 0.69}, "activation energy, with its formation, eV": {"r²SCAN": 1.96, "PBEsol": 2.07, "RPBE": 1.68}}, "run_times": ["r²SCAN relaxation of the crystal, and its stresses in each functional, in our DFT code (8 atoms): 43 s on 16 vCPUs (AMD EPYC).", "r²SCAN relaxation in our DFT code (128 atoms): 6 s on one H200.", "r²SCAN single point, with a search for lower electronic states, in our DFT code (128 atoms): 18 s on one H200.", "PBEsol single point, with a search for lower electronic states, in our DFT code (128 atoms): 12 s on one H200.", "RPBE single point, with a search for lower electronic states, in our DFT code (128 atoms): 12 s on one H200.", "r²SCAN vibrations in our DFT code, 2 runs (128 atoms): 12 to 14 s each on one H200.", "search for forms and paths on a learned potential (129 atoms): 1,587 s on 16 vCPUs (AMD EPYC).", "r²SCAN single points on proposed structures in our DFT code (129 atoms): 240 s on 16 vCPUs (AMD EPYC).", "r²SCAN relaxation in our DFT code, 2 runs (129 atoms): 60 to 128 s each on 16 vCPUs (AMD EPYC, Intel Xeon).", "r²SCAN climbing-image elastic band in our DFT code (129 atoms): 2,102 s on 16 vCPUs (Intel Xeon).", "r²SCAN single point, with a search for lower electronic states, in our DFT code, 2 runs (129 atoms): 1,058 to 1,130 s each on 16 vCPUs (Intel Xeon).", "PBEsol single point, with a search for lower electronic states, in our DFT code, 2 runs (129 atoms): 341 to 706 s each on 16 vCPUs (Intel Xeon).", "RPBE single point, with a search for lower electronic states, in our DFT code, 2 runs (129 atoms): 446 to 475 s each on 16 vCPUs (Intel Xeon).", "r²SCAN vibrations, for some of the atoms, in our DFT code, 13 runs (129 atoms): 96 to 132 s each on one H100."]}